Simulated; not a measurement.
{"formula": "CaVF7", "space_group": "P2_1/m", "property": "band gap", "method": {"name": "HSE06, without phonons or spin–orbit coupling, but for the values that name the coupling", "program": "dft", "known_error": "We have no test on such crystals, and in our tests on other compounds of early transition metals HSE06 was usually wider than the measured gap, mostly an edge of absorption, by 0.4 to 1.0 eV."}, "caution": "The crystal's structure or ground state is in some doubt; see the notes after the results.", "values": {"band_gap_eV": 4.42, "gap_type": "direct", "valence_top_at": "Γ", "conduction_bottom_at": "Γ", "least_direct_gap_eV": 4.42, "band_gap_with_spin_orbit_eV": 4.42}, "structure": {"cell": {"a": 4.928, "b": 6.145, "c": 7.594, "beta": 109.79}, "sites": [["Ca", "2e", 0.0644, 0.25, 0.3538], ["V", "2e", 0.5268, 0.25, 0.7898], ["F", "2e", 0.2932, 0.25, 0.9162], ["F", "2e", 0.5579, 0.25, 0.5497], ["F", "2e", 0.7847, 0.25, 0.0336], ["F", "4f", 0.214, 0.0518, 0.6427], ["F", "4f", 0.2824, 0.5004, 0.2018]], "relaxed_in": "r²SCAN", "starting_structure": "a guess, made by putting other elements into a known structure and scaling its cell"}, "ground_state": {"method": "r²SCAN", "program": "dft", "energy_above_hull_meV_per_atom": 83, "band_gap_eV": 2.85, "magnetic_order": "none"}, "notes_on_the_results": {"notes": ["Spin–orbit coupling doesn't change the gap in r²SCAN on this structure, and so is taken not to change HSE06's.", "The remaining notes are on the crystal's structure and ground state.", "The crystal's relaxation moved far from the starting structure."]}, "run_times": {"this_property": ["HSE06 single point with band energies (18 atoms, 54 k-points, bands at 8 k-points): 25 s on 16 vCPUs (AMD EPYC).", "r²SCAN+SOC single point with band energies (18 atoms, 54 k-points, with a search for the band edges over many further k-points): 10 s on 16 vCPUs (AMD EPYC).", "Together these used 9.3 vCPU-minutes.", "Of these, the runs added for a study of the band edges with spin–orbit coupling (methods run: r²SCAN+SOC) used 2.7 vCPU-minutes.", "A calculation may also rest on runs that weren't added for it."]}}